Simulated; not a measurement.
{"series": "Diffusion of the Si interstitial along grain boundaries of TiSi2 (C54)", "what_changes": "the boundary", "about": "These values are gathered from the members' own records, and the series may have further members that aren't given here. A pair of members is compared in the methods that have both. The methods disagree on it if two put it in opposite orders, each by more than any stated margin, and it's otherwise too close to tell if one is within that margin. Signs are counted likewise. A percentage is null where the mean size is within the margin. Agreement between methods doesn't show that they're right.", "quantities": [{"quantity": "migration barrier in the easiest direction, in eV", "methods_and_checks": ["r²SCAN forms and saddles in the DFT code, from a learned potential's search, with the other methods as single points on those structures, scaled to their own lattices. They're at 0 K, with one defect in a small periodic cell. Each migration barrier counts from the lowest state in its own cell, so a boundary that binds the mover can have a higher one than the crystal and still carry more. A migration barrier leaves out the cost of forming the defect. Antisites weren't sought beside a guest, while one of the host's own defects stands for any small group that was found with that atom less or more. Too few measurements could be compared to pass or fail our migration barriers in conducting compounds. The mean error of r²SCAN was 1.56 eV for 3 loosely measured activation energies of guests in films of TiN (205% of their size, with all of ours too high). Such measurements disagree widely, and a film may have open gaps between its grains."], "members": [{"member": "(011) twin boundary", "r²SCAN": 0.43, "PBEsol": 0.42, "RPBE": 0.36}, {"member": "(101) twin boundary", "note": "For the Si interstitial, at the boundary: its highest hop along [-101] moves 4 atoms at once, by 7.7 Å in all, in a cell only 9.6 Å wide, so its barrier may depend on that width.", "r²SCAN": 0.37, "PBEsol": 0.34, "RPBE": 0.32}, {"member": "(131) twin boundary", "r²SCAN": 0.6, "PBEsol": 0.51, "RPBE": 0.55}, {"member": "(113) twin boundary", "note": "This cell has three times the area of our usual one for this boundary, in which a defect can join its own image, so other movers' values in that one aren't strictly comparable.", "r²SCAN": 0.91, "PBEsol": 0.57, "RPBE": 0.69}], "agreement": {"margin": 0.05, "all methods": {"on_each_member's_sign": {"agree": 4, "disagree": 0}, "on_each_pair's_order": {"agree": 5, "disagree": 0, "too_close_to_tell": 1}}, "PBEsol against r²SCAN": {"on_each_member's_sign": {"agree": 4, "disagree": 0}, "on_each_pair's_order": {"agree": 6, "disagree": 0}, "mean_difference": -0.118, "mean_absolute_difference_as_percent_of_the_mean_size": 20.3, "mean_absolute_difference_in_changes_between_members_as_percent_of_their_mean_size": 58.7}, "RPBE against r²SCAN": {"on_each_member's_sign": {"agree": 4, "disagree": 0}, "on_each_pair's_order": {"agree": 5, "disagree": 0, "too_close_to_tell": 1}, "mean_difference": -0.0975, "mean_absolute_difference_as_percent_of_the_mean_size": 16.9, "mean_absolute_difference_in_changes_between_members_as_percent_of_their_mean_size": 29.6}}}, {"quantity": "segregation energy of the lowest state, in eV (negative where it's bound)", "methods_and_checks": ["r²SCAN forms and saddles in the DFT code, from a learned potential's search, with the other methods as single points on those structures, scaled to their own lattices. They're at 0 K, with one defect in a small periodic cell. Each migration barrier counts from the lowest state in its own cell, so a boundary that binds the mover can have a higher one than the crystal and still carry more. A migration barrier leaves out the cost of forming the defect. Antisites weren't sought beside a guest, while one of the host's own defects stands for any small group that was found with that atom less or more. Too few measurements could be compared to pass or fail our migration barriers in conducting compounds. The mean error of r²SCAN was 1.56 eV for 3 loosely measured activation energies of guests in films of TiN (205% of their size, with all of ours too high). Such measurements disagree widely, and a film may have open gaps between its grains."], "members": [{"member": "(011) twin boundary", "r²SCAN": -1.12, "PBEsol": -1.41, "RPBE": -1.17}, {"member": "(101) twin boundary", "note": "For the Si interstitial, at the boundary: its highest hop along [-101] moves 4 atoms at once, by 7.7 Å in all, in a cell only 9.6 Å wide, so its barrier may depend on that width. ", "r²SCAN": 0.34, "PBEsol": 0.3, "RPBE": 0.28}, {"member": "(131) twin boundary", "r²SCAN": -0.17, "PBEsol": -0.25, "RPBE": -0.25}, {"member": "(113) twin boundary", "note": "This cell has three times the area of our usual one for this boundary, in which a defect can join its own image, so other movers' values in that one aren't strictly comparable.", "r²SCAN": -1.99, "PBEsol": -1.84, "RPBE": -1.8}], "agreement": {"margin": 0.05, "all methods": {"on_each_member's_sign": {"agree": 4, "disagree": 0}, "on_each_pair's_order": {"agree": 6, "disagree": 0}}, "PBEsol against r²SCAN": {"on_each_member's_sign": {"agree": 4, "disagree": 0}, "on_each_pair's_order": {"agree": 6, "disagree": 0}, "mean_difference": -0.065, "mean_absolute_difference_as_percent_of_the_mean_size": 15.5, "mean_absolute_difference_in_changes_between_members_as_percent_of_their_mean_size": 17.1}, "RPBE against r²SCAN": {"on_each_member's_sign": {"agree": 4, "disagree": 0}, "on_each_pair's_order": {"agree": 6, "disagree": 0}, "mean_difference": 0.0, "mean_absolute_difference_as_percent_of_the_mean_size": 10.5, "mean_absolute_difference_in_changes_between_members_as_percent_of_their_mean_size": 10.3}}}, {"quantity": "migration barrier in the easiest direction less the perfect crystal's, in eV", "methods_and_checks": ["r²SCAN forms and saddles in the DFT code, from a learned potential's search, with the other methods as single points on those structures, scaled to their own lattices. They're at 0 K, with one defect in a small periodic cell. Each migration barrier counts from the lowest state in its own cell, so a boundary that binds the mover can have a higher one than the crystal and still carry more. A migration barrier leaves out the cost of forming the defect. Antisites weren't sought beside a guest, while one of the host's own defects stands for any small group that was found with that atom less or more. Too few measurements could be compared to pass or fail our migration barriers in conducting compounds. The mean error of r²SCAN was 1.56 eV for 3 loosely measured activation energies of guests in films of TiN (205% of their size, with all of ours too high). Such measurements disagree widely, and a film may have open gaps between its grains."], "members": [{"member": "(011) twin boundary", "r²SCAN": 0.37, "PBEsol": 0.33, "RPBE": 0.28}, {"member": "(101) twin boundary", "note": "For the Si interstitial, at the boundary: its highest hop along [-101] moves 4 atoms at once, by 7.7 Å in all, in a cell only 9.6 Å wide, so its barrier may depend on that width. ", "r²SCAN": 0.31, "PBEsol": 0.24, "RPBE": 0.24}, {"member": "(131) twin boundary", "r²SCAN": 0.54, "PBEsol": 0.41, "RPBE": 0.47}, {"member": "(113) twin boundary", "note": "This cell has three times the area of our usual one for this boundary, in which a defect can join its own image, so other movers' values in that one aren't strictly comparable.", "r²SCAN": 0.84, "PBEsol": 0.47, "RPBE": 0.6}], "agreement": {"margin": 0.05, "all methods": {"on_each_member's_sign": {"agree": 4, "disagree": 0}, "on_each_pair's_order": {"agree": 5, "disagree": 0, "too_close_to_tell": 1}}, "PBEsol against r²SCAN": {"on_each_member's_sign": {"agree": 4, "disagree": 0}, "on_each_pair's_order": {"agree": 6, "disagree": 0}, "mean_difference": -0.153, "mean_absolute_difference_as_percent_of_the_mean_size": 29.6, "mean_absolute_difference_in_changes_between_members_as_percent_of_their_mean_size": 59.7}, "RPBE against r²SCAN": {"on_each_member's_sign": {"agree": 4, "disagree": 0}, "on_each_pair's_order": {"agree": 5, "disagree": 0, "too_close_to_tell": 1}, "mean_difference": -0.118, "mean_absolute_difference_as_percent_of_the_mean_size": 22.8, "mean_absolute_difference_in_changes_between_members_as_percent_of_their_mean_size": 30.1}}}, {"quantity": "activation energy of that mover's dilute flux in the easiest direction less the perfect crystal's, in eV (with the segregation energy counted)", "methods_and_checks": ["r²SCAN forms and saddles in the DFT code, from a learned potential's search, with the other methods as single points on those structures, scaled to their own lattices. They're at 0 K, with one defect in a small periodic cell. Each migration barrier counts from the lowest state in its own cell, so a boundary that binds the mover can have a higher one than the crystal and still carry more. A migration barrier leaves out the cost of forming the defect. Antisites weren't sought beside a guest, while one of the host's own defects stands for any small group that was found with that atom less or more. Too few measurements could be compared to pass or fail our migration barriers in conducting compounds. The mean error of r²SCAN was 1.56 eV for 3 loosely measured activation energies of guests in films of TiN (205% of their size, with all of ours too high). Such measurements disagree widely, and a film may have open gaps between its grains."], "members": [{"member": "(011) twin boundary", "r²SCAN": -0.75, "PBEsol": -1.08, "RPBE": -0.9}, {"member": "(101) twin boundary", "note": "For the Si interstitial, at the boundary: its highest hop along [-101] moves 4 atoms at once, by 7.7 Å in all, in a cell only 9.6 Å wide, so its barrier may depend on that width. ", "r²SCAN": 0.64, "PBEsol": 0.55, "RPBE": 0.51}, {"member": "(131) twin boundary", "r²SCAN": 0.37, "PBEsol": 0.17, "RPBE": 0.22}, {"member": "(113) twin boundary", "note": "This cell has three times the area of our usual one for this boundary, in which a defect can join its own image, so other movers' values in that one aren't strictly comparable.", "r²SCAN": -1.14, "PBEsol": -1.37, "RPBE": -1.2}], "agreement": {"margin": 0.05, "all methods": {"on_each_member's_sign": {"agree": 4, "disagree": 0}, "on_each_pair's_order": {"agree": 6, "disagree": 0}}, "PBEsol against r²SCAN": {"on_each_member's_sign": {"agree": 4, "disagree": 0}, "on_each_pair's_order": {"agree": 6, "disagree": 0}, "mean_difference": -0.213, "mean_absolute_difference_as_percent_of_the_mean_size": 29.3, "mean_absolute_difference_in_changes_between_members_as_percent_of_their_mean_size": 11.6}, "RPBE against r²SCAN": {"on_each_member's_sign": {"agree": 4, "disagree": 0}, "on_each_pair's_order": {"agree": 6, "disagree": 0}, "mean_difference": -0.123, "mean_absolute_difference_as_percent_of_the_mean_size": 16.9, "mean_absolute_difference_in_changes_between_members_as_percent_of_their_mean_size": 4.5}}}]}